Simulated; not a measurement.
{"title": "Ordered monolayers of R–COOH (R = 12,12,12-trifluorododecyl) on bare anatase TiO₂(101)", "method": "Plane-wave PAW DFT in VASP 6.6.1, at 0 K with no vibrations. rev-vdW-DF2 relaxed the structures, and r²SCAN+rVV10, optB88-vdW and BEEF-vdW are single points on those. The three vdW-DFs use VASP's recommended PAW datasets at 500 eV, and r²SCAN+rVV10 harder ones at 600 eV. The single points have real-space projectors, a dipole correction and on a metal a finer mesh of k-points than the relaxations. Smearing is Gaussian, of 0.15 eV on a metal and otherwise 0.03, and energies are extrapolated to none. At each density, rigid molecules with extended chains were packed from random starts, the learned potential PET-MAD-S with D3 relaxed and varied the best of those, and DFT relaxed the lowest few. The free molecule is the lowest of up to four conformers, with its chain extended. A second search on the potential began from the lowest arrangements of the heads and their protons that it had found with ethyl tails.", "known_errors": "This kind of calculation missed our marks against measured monolayers, each of which was compared at its measured density, or else at the one with the lowest energy per molecule. For 33 layers the change of work function was off by 0.5 to 0.6 eV (69 to 87%, by the functional), mostly too negative, which is about as poor as guessing one value. Only 8 of those were measured from a clean face, and there rev-vdW-DF2 was off by 0.4 eV (56%). The tilts of 22 were off by 23° (109%), mostly too large. The thicknesses of 13 were off by 18%, and the densities of 18 by 19%, both mostly too small. The energies are unchecked. A second, harder search of 55 random layers found a packing over 0.1 eV lower for 3 of them, by up to 0.3 eV (16%). It moved their changes of work function, which depend strongly on the packing, by about 0.14 eV (12%) on average, and by up to 1.6 eV. Finer k-points moved 16 layers' energies by at most 0.02 eV (0.3% on average). The layer is a perfect crystal with at most three molecules in its cell, on a flat face. So small a cell can space the heads unevenly, which overstates a layer's crowding. A real layer has disordered chains, domains and pinholes, and may rebuild the face, as thiolates do on Cu, Ag and Au by binding adatoms. The search started from the stated form of the head, with acidic protons free to move, so another form may be lower. No barrier to forming the layer, or to its falling apart, was calculated. The energies leave out the entropy that a gas loses on binding, and any solvent, so they don't by themselves say which density forms. ", "face": {"name": "bare anatase TiO₂(101)", "made": "The slab was cut from the bulk crystal, with 4 corrugated layers, of which the lowest is held. Its back is bare and relaxed. It keeps the lattice constants of r²SCAN+rVV10, and was relaxed again in each layer's own cell."}, "molecule": {"formula": "C₁₃H₂₃F₃O₂", "smiles": "OC(=O)CCCCCCCCCCCC(F)(F)F", "R": "12,12,12-trifluorododecyl"}, "equation": "R–COOH → RCOO* + H*", "notation": "* marks what is on the face, and a negative energy is downhill from the clean face and the gas. The H* is on one of the face's anions. A tilt is from the face's normal, and the thickness runs from the clean face's highest atom to each molecule's highest, both other than H, and is averaged over the cell's molecules. The change of work function is that of the vacuum level over the face, against that under the slab. It leaves out band bending.", "layers": [{"molecules_per_nm²": 3.88, "area_per_molecule_Å²": 25.8, "molecules_in_the_cell": 3, "k_points": "1×3", "energy_of_the_equation_per_molecule_eV": {"rev-vdW-DF2": -2.21, "r²SCAN+rVV10": -2.41, "optB88-vdW": -2.78, "BEEF-vdW": -1.73}, "energy_per_area_in_rev-vdW-DF2_eV_per_nm²": -8.6, "change_of_work_function_eV": {"rev-vdW-DF2": -0.29, "r²SCAN+rVV10": -0.28, "optB88-vdW": -0.28, "BEEF-vdW": -0.21}, "tilt_of_each_tail_degrees": [47, 48, 48], "thickness_Å": 13.6, "gauche_bonds_within_the_cell's_tails": 0, "each_molecule's_bonds_to_the_face_Å": ["O–Ti 2.05, O–Ti 2.07", "O–Ti 2.14", "O–Ti 2.02"], "packings_relaxed_with_the_potential": 480, "DFT's_other_packings_above_it_eV_per_molecule": [0.04, 0.08], "notes_on_the_results": {"doubts": ["Protons moved as it relaxed. In each cell the molecules have given 2 to the face, where by the equation they give 3. The values are of the relaxed structure."]}}, {"molecules_per_nm²": 3.45, "area_per_molecule_Å²": 29.0, "molecules_in_the_cell": 2, "k_points": "2×2", "energy_of_the_equation_per_molecule_eV": {"rev-vdW-DF2": -2.24, "r²SCAN+rVV10": -2.41, "optB88-vdW": -2.78, "BEEF-vdW": -1.88}, "energy_per_area_in_rev-vdW-DF2_eV_per_nm²": -7.7, "change_of_work_function_eV": {"rev-vdW-DF2": -0.36, "r²SCAN+rVV10": -0.33, "optB88-vdW": -0.35, "BEEF-vdW": -0.26}, "tilt_of_each_tail_degrees": [49, 49], "thickness_Å": 13.1, "gauche_bonds_within_the_cell's_tails": 0, "each_molecule's_bonds_to_the_face_Å": ["O–Ti 2.02, O–Ti 2.09", "O–Ti 2.03"], "packings_relaxed_with_the_potential": 476, "DFT's_other_packings_above_it_eV_per_molecule": [0.02, 0.14]}, {"molecules_per_nm²": 2.58, "area_per_molecule_Å²": 38.7, "molecules_in_the_cell": 1, "k_points": "3×3", "energy_of_the_equation_per_molecule_eV": {"rev-vdW-DF2": -2.22, "r²SCAN+rVV10": -2.42, "optB88-vdW": -2.78, "BEEF-vdW": -1.82}, "energy_per_area_in_rev-vdW-DF2_eV_per_nm²": -5.7, "change_of_work_function_eV": {"rev-vdW-DF2": -0.9, "r²SCAN+rVV10": -0.89, "optB88-vdW": -0.9, "BEEF-vdW": -0.83}, "tilt_of_each_tail_degrees": [62], "thickness_Å": 10.2, "gauche_bonds_within_the_cell's_tails": 0, "each_molecule's_bonds_to_the_face_Å": ["O–Ti 2.06, O–Ti 2.09"], "packings_relaxed_with_the_potential": 240, "DFT's_other_packings_above_it_eV_per_molecule": [0.04, 0.17]}], "between_the_densities": {"molecules_per_nm²_with_the_lowest_energy_per_molecule": {"rev-vdW-DF2": 3.45, "r²SCAN+rVV10": 2.58, "optB88-vdW": 3.45, "BEEF-vdW": 3.45}, "one_density_is_within_0.05_eV_of_the_lowest_in_every_method": true, "energy_of_each_added_molecule_eV": {"from 2.58 to 3.45 per nm²": {"rev-vdW-DF2": -2.3, "r²SCAN+rVV10": -2.3, "optB88-vdW": -2.8, "BEEF-vdW": -2.0}, "from 3.45 to 3.88 per nm²": {"rev-vdW-DF2": -2.0, "r²SCAN+rVV10": -2.5, "optB88-vdW": -2.8, "BEEF-vdW": -0.6}}, "note": "An added molecule's energy is a small difference between two layers, which magnifies their errors several times."}, "structure_of_one_layer": {"molecules_per_nm²": 3.88, "cell_Å": [[-13.213, 5.124, 0.0], [-1.888, -5.124, 0.0], [0.0, 0.0, 48.0]], "atoms_Å": ["O -5.66 -3.60 1.00 held", "Ti -5.66 -2.00 1.88 held", "O -13.21 3.63 1.66 held", "O -5.66 -0.04 2.40 held", "Ti -3.78 0.34 2.41 held", "O -5.66 -2.95 3.38 held", "O -13.21 5.03 4.49", "Ti -1.89 -3.47 5.32", "O -13.21 2.07 5.40", "O -1.88 -1.56 5.99", "Ti -13.21 3.94 6.08", "O -1.88 -4.49 6.90", "O -13.21 3.55 8.06", "Ti -1.89 -4.88 8.83", "O -13.21 0.64 8.96", "O -1.89 -3.01 9.56", "Ti -13.21 2.49 9.68", "O -13.20 4.33 10.44", "O -13.22 2.14 11.64", "Ti -13.24 4.01 12.36", "O -1.90 -0.78 12.47", "O -1.89 -4.43 13.19", "Ti -13.21 1.09 13.23", "O -13.16 2.91 13.98", "O -7.55 1.53 1.00 held", "Ti -9.44 -2.00 1.88 held", "O -3.78 -1.50 1.66 held", "O -9.44 -0.04 2.40 held", "Ti -7.55 0.34 2.41 held", "O -7.55 2.17 3.38 held", "O -3.77 -0.09 4.48", "Ti -5.66 -3.47 5.33", "O -3.77 -3.06 5.40", "O -5.66 -1.56 5.97", "Ti -3.77 -1.18 6.07", "O -3.77 0.63 6.89", "O -3.76 -1.58 8.04", "Ti -3.76 0.21 8.85", "O -1.88 0.61 8.95", "O -5.65 -3.02 9.48", "Ti -3.78 -2.62 9.65", "O -3.77 -0.83 10.44", "O -3.81 -3.04 11.60", "Ti -3.81 -1.18 12.45", "O -5.65 -0.81 12.46", "O -3.81 0.65 13.27", "Ti -3.81 -4.00 13.19", "O -3.81 -2.28 13.98", "O -11.33 1.53 1.00 held", "Ti -11.33 3.12 1.88 held", "O -7.55 -1.50 1.66 held", "O -13.21 -0.04 2.40 held", "Ti -11.33 0.34 2.41 held", "O -11.33 2.17 3.38 held", "O -7.55 -0.09 4.47", "Ti -7.55 1.65 5.32", "O -5.66 2.07 5.39", "O -9.44 -1.55 5.97", "Ti -7.55 -1.19 6.06", "O -7.56 0.63 6.88", "O -7.55 -1.58 8.00", "Ti -7.55 0.22 8.81", "O -5.66 0.60 8.92", "O -7.55 2.10 9.54", "Ti -7.55 -2.65 9.61", "O -7.59 -0.85 10.37", "O -5.57 2.10 11.53", "Ti -7.49 -1.22 12.32", "O -9.43 -0.80 12.52", "O -7.53 0.76 12.72", "Ti -5.69 1.18 13.22", "O -7.54 -2.25 13.89", "O -1.89 -3.60 1.00 held", "Ti -1.89 -2.00 1.88 held", "O -9.44 3.63 1.66 held", "O -1.89 -0.04 2.40 held", "Ti -1.89 -4.78 2.41 held", "O -1.89 -2.95 3.38 held", "O -11.33 -0.09 4.49", "Ti -11.33 1.66 5.32", "O -9.44 2.07 5.40", "O -11.33 3.57 6.00", "Ti -11.33 -1.19 6.08", "O -11.33 0.64 6.89", "O -9.43 3.56 8.06", "Ti -11.32 0.25 8.81", "O -9.44 0.65 8.93", "O -11.32 2.12 9.56", "Ti -9.43 2.49 9.67", "O -11.31 -0.78 10.44", "O -9.45 2.17 11.62", "Ti -11.33 -1.10 12.33", "O -11.32 4.39 12.46", "O -11.29 0.69 13.18", "Ti -9.33 1.05 13.17", "O -9.54 2.87 14.00", "O -8.68 0.49 15.04", "C -7.54 0.13 15.50", "O -6.40 0.49 15.03", "C -7.51 -0.80 16.69", "C -8.87 -1.34 17.13", "C -8.73 -2.31 18.30", "C -10.08 -2.82 18.82", "C -9.94 -3.78 20.00", "C -11.27 -4.28 20.55", "C -11.12 -5.24 21.74", "C -12.44 -5.74 22.30", "C -12.27 -6.68 23.49", "C -13.59 -7.17 24.08", "C -13.37 -8.10 25.28", "C -14.64 -8.46 26.00", "F -15.58 -9.01 25.16", "F -15.23 -7.36 26.57", "F -14.43 -9.36 27.00", "H -6.83 -1.62 16.42", "H -7.01 -0.25 17.52", "H -9.35 -1.83 16.27", "H -9.52 -0.49 17.42", "H -8.10 -3.17 17.98", "H -8.19 -1.82 19.13", "H -10.70 -1.96 19.12", "H -10.63 -3.32 18.00", "H -9.37 -3.28 20.81", "H -9.32 -4.65 19.70", "H -11.84 -4.78 19.75", "H -11.89 -3.41 20.86", "H -10.54 -4.73 22.54", "H -10.50 -6.10 21.42", "H -13.01 -6.26 21.50", "H -13.06 -4.88 22.61", "H -11.69 -6.17 24.28", "H -11.66 -7.55 23.18", "H -14.18 -7.69 23.31", "H -14.19 -6.29 24.40", "H -12.71 -7.62 26.02", "H -12.89 -9.04 24.97", "O -1.90 0.37 15.20", "C -2.16 0.95 16.28", "O -2.38 2.24 16.37", "C -2.23 0.17 17.56", "C -3.66 -0.13 18.03", "C -3.62 -1.14 19.18", "C -4.99 -1.62 19.67", "C -4.86 -2.62 20.83", "C -6.19 -3.16 21.34", "C -6.03 -4.14 22.51", "C -7.36 -4.72 23.02", "C -7.19 -5.63 24.23", "C -8.52 -6.16 24.77", "C -8.36 -6.86 26.12", "C -9.65 -7.38 26.69", "F -10.24 -8.30 25.85", "F -10.58 -6.39 26.88", "F -9.48 -8.01 27.88", "H -1.70 -0.78 17.38", "H -1.69 0.73 18.35", "H -4.25 -0.55 17.19", "H -4.16 0.80 18.34", "H -3.04 -2.02 18.86", "H -3.06 -0.70 20.03", "H -5.60 -0.76 20.00", "H -5.53 -2.08 18.83", "H -4.31 -2.15 21.66", "H -4.23 -3.47 20.50", "H -6.74 -3.66 20.51", "H -6.84 -2.32 21.66", "H -5.52 -3.63 23.34", "H -5.36 -4.97 22.21", "H -7.86 -5.27 22.20", "H -8.04 -3.89 23.28", "H -6.68 -5.07 25.03", "H -6.53 -6.48 23.98", "H -8.97 -6.85 24.04", "H -9.23 -5.32 24.89", "H -7.93 -6.17 26.87", "H -7.67 -7.72 26.05", "O -12.12 2.28 16.21", "C -12.52 1.08 16.19", "O -13.10 0.53 15.17", "C -12.37 0.20 17.41", "C -13.74 -0.15 18.01", "C -13.61 -1.16 19.15", "C -14.96 -1.62 19.71", "C -14.84 -2.64 20.84", "C -16.19 -3.11 21.39", "C -16.05 -4.13 22.52", "C -17.39 -4.62 23.08", "C -17.22 -5.58 24.25", "C -18.54 -6.06 24.84", "C -18.33 -6.92 26.08", "C -19.61 -7.36 26.73", "F -20.42 -8.08 25.87", "F -20.37 -6.30 27.16", "F -19.41 -8.16 27.82", "H -11.88 -0.73 17.09", "H -11.73 0.71 18.15", "H -14.37 -0.58 17.22", "H -14.23 0.77 18.37", "H -13.07 -2.05 18.77", "H -13.00 -0.74 19.97", "H -15.53 -0.74 20.07", "H -15.56 -2.05 18.89", "H -14.24 -2.21 21.66", "H -14.27 -3.52 20.47", "H -16.79 -3.55 20.57", "H -16.77 -2.23 21.75", "H -15.46 -3.68 23.34", "H -15.46 -4.99 22.16", "H -17.96 -5.11 22.27", "H -17.99 -3.75 23.40", "H -16.63 -5.09 25.05", "H -16.62 -6.45 23.93", "H -19.10 -6.64 24.07", "H -19.17 -5.20 25.10", "H -17.76 -6.37 26.85", "H -17.76 -7.84 25.85", "H -12.73 2.92 14.91", "H -10.13 3.08 14.76", "H -4.13 -2.47 15.40"]}, "run_times": ["rev-vdW-DF2 relaxation of a molecule in VASP, with the learned potential PET-MAD-S choosing the steps, 2 runs (41 atoms): 472 to 849 s each on 32 vCPUs (AMD EPYC).", "single points of a molecule in VASP, in rev-vdW-DF2, optB88-vdW, BEEF-vdW (41 atoms): 527 s on 32 vCPUs (AMD EPYC).", "single points of a molecule in VASP, in r²SCAN+rVV10 (41 atoms): 388 s on 32 vCPUs (Intel Xeon).", "search over packings with the learned potential PET-MAD-S and D3, 12 runs (94 to 219 atoms): 812 to 3,398 s each on 32 vCPUs (AMD EPYC, Intel Xeon).", "rev-vdW-DF2 relaxation in VASP, with the learned potential PET-MAD-S choosing the steps, 15 runs (72 to 219 atoms): 538 to 7,720 s each on 32 vCPUs (AMD EPYC, Intel Xeon).", "single points in VASP, in rev-vdW-DF2, optB88-vdW, BEEF-vdW, 5 runs (72 to 219 atoms): 686 to 2,265 s each on 32 vCPUs (AMD EPYC, Intel Xeon).", "single points in VASP, in r²SCAN+rVV10, 6 runs (48 to 219 atoms): 847 to 3,520 s each on 32 vCPUs (AMD EPYC).", "single points in VASP, in rev-vdW-DF2, with spin, 3 runs (89 to 219 atoms): 870 to 1,817 s each on 32 vCPUs (Intel Xeon).", "search over packings with the learned potential PET-MAD-S and D3, 6 runs (59 to 89 atoms): 293 to 821 s each on 16 vCPUs (AMD EPYC, Intel Xeon).", "rev-vdW-DF2 relaxation in VASP, with the learned potential PET-MAD-S choosing the steps, 2 runs (48 atoms): 1,164 to 5,595 s each on 16 vCPUs (AMD EPYC).", "single points in VASP, in rev-vdW-DF2, optB88-vdW, BEEF-vdW (48 atoms): 981 s on 16 vCPUs (AMD EPYC)."]}